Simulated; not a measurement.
{"formula": "TaWMn4", "space_group": "P-3m1", "property": "Bader charges", "method": {"name": "r²SCAN, with Bader's analysis of the density", "program": "our DFT code", "known_error": "In our tests on over 100 crystals, our DFT code's and VASP's mean charges of an element differed by 0.01 e in the median, and by about 0.3 e at most, in perchlorates, where our DFT code's match a calculation with all the electrons."}, "notes": ["Sites are numbered by element in the order of the structure's list, and are given only where an element's atoms differ by 0.05 e or more.", "A Bader charge is not an oxidation state: in a salt it's usually smaller, and in an alloy it also counts how the atoms share the space.", "Our own script averages the atoms' charges, and gives any maximum of the density on a bond between two like atoms of a non-metal or metalloid to those atoms.", "Electrons between the atoms, as in an electride, count as an atom's unless the density has a maximum there.", "The values leave out spin–orbit coupling.", "The remaining notes are on the crystal's structure and ground state.", "A non-collinear magnetic order, of which none was calculated, may be lower.", "r²SCAN can give a metal moments that are too large, or that the real one lacks, and can choose the wrong order."], "caution": "The crystal's structure or ground state is in some doubt; see the notes after the results.", "structure": {"cell": {"a": 4.923, "c": 7.877}, "sites": [["Ta", "2d", "1/3", "2/3", 0.0749], ["W", "2d", "1/3", "2/3", 0.4356], ["Mn", "1a", 0, 0, 0], ["Mn", "1b", 0, 0, 0.5], ["Mn", "6i", 0.1726, 0.8274, 0.7476]], "relaxed_in": "r²SCAN", "starting_structure": "a guess, made by putting other elements into another crystal's structure, and relaxing or resizing it with learned potentials"}, "values": {"mean_charges_e": {"Ta": 0.71, "W": -0.11, "Mn": -0.15}, "charges_of_unlike_sites_e": {"Mn1": -0.35, "Mn2": -0.09, "Mn3": -0.13}, "mean_basin_volumes_Å3": {"Ta": 15.7, "W": 17.9, "Mn": 12.3}}, "ground_state": {"method": "r²SCAN", "program": "our DFT code", "energy_above_hull_meV_per_atom": 59, "magnetic_order": "antiferromagnetic"}, "notes_on_the_results": {"notes": ["The remaining notes are on the crystal's structure and ground state.", "In its magnetic order, a distortion strains the crystal by up to 0.8% and shifts atoms by up to 0.06 Å, which is averaged out in the structure that is given."]}, "run_times": {"this_property": ["Our DFT code, r²SCAN single point with Bader charges (24 atoms, 280 k-points, spin-polarised): 2.4 min on 16 vCPUs (AMD EPYC)."]}}